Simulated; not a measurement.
{"series": "Single impacts of Ar at 25 eV on amorphous SiO₂, along the normal, aimed at point 1 of an evenly scattered sequence", "what_changes": "the surface's ending or coverage, and with it the atoms at the aim", "about": "These values are gathered from the members' own records, and the series may have further members that aren't given here. A pair of members is compared in the methods that have both. The methods disagree on it if two put it in opposite orders, each by more than any stated margin, and it's otherwise too close to tell if one is within that margin. Signs are counted likewise. A percentage is null where the mean size is within the margin. Agreement between methods doesn't show that they're right.", "quantities": [{"quantity": "the share of its energy that the projectile takes away, in %", "methods_and_checks": ["Each value is from one trajectory of a neutral atom into a slab at rest, by Born–Oppenheimer dynamics in VASP in the functional that is named. It hasn't been checked against measurements. The periodic cells are small, which can change what leaves and the damage. Such cells were tested against much larger ones with Ar, on a learned potential. Where either cell lost an atom off its top, both lost as many in about 70%. The counts of broken bonds differed by 28% of their mean. Bonds are judged by distance."], "members": [{"member": "a rearranged form of amorphous SiO₂ with F", "note": "In r²SCAN: The Ar is reflected, and keeps 0.60 eV (2.4% of its energy). Nothing else leaves within 569 fs. Once relaxed, atoms of the slab that have moved by over 1 Å: 1 Si and 1 F (the deepest began 2.3 Å beneath the host's top). The furthest move is 3.39 Å. Bonds between its remaining atoms that are broken: 1 Si–F. New ones: 1 Si–O and 1 Si–F (1.66 to 1.80 Å). Its own record lists a doubt.", "r²SCAN": 2.4}, {"member": "a rearranged form of amorphous SiO₂ with OH", "note": "In r²SCAN: The Ar is reflected, and keeps 2.89 eV (11.6% of its energy). Nothing else leaves within 293 fs. No bond is left broken or new. Its own record lists a doubt.", "r²SCAN": 11.6}, {"member": "amorphous SiO₂ with 1.4 free OH per nm²", "note": "In r²SCAN: The Ar is reflected, and keeps 0.64 eV (2.6% of its energy). Nothing else leaves within 390 fs. No bond is left broken or new. Its own record lists a doubt.", "r²SCAN": 2.6}, {"member": "amorphous SiO₂ with 2.1 OSiMe₃ and 2.1 OH per nm²", "note": "In r²SCAN: The Ar hasn't left by the end, when it's 0.7 Å beneath the host's top, with 0.9 eV of kinetic energy. Once relaxed it lies 2.1 Å beneath the host's top, 2.56 Å from the nearest H. Nothing leaves within 357 fs. Once relaxed, atoms of the slab that have moved by over 1 Å: 1 Si, 5 C, 2 O and 21 H (the deepest began 3.2 Å beneath the host's top), of which 7 took a like atom's place (7 with no change of bonds, as when a group turns). The furthest move is 3.56 Å. Bonds between its remaining atoms that are broken: 1 Si–O. New ones: 1 Si–O (1.75 Å). Its own record lists a doubt."}, {"member": "amorphous SiO₂ with 4.1 Si–CH₃ per nm²", "note": "In r²SCAN: The Ar is reflected, and keeps 1.14 eV (4.6% of its energy). Nothing else leaves within 575 fs. No bond is left broken or new. Its own record lists a doubt.", "r²SCAN": 4.6}]}, {"quantity": "the projectile's greatest depth beneath the top layer of Si atoms, in Å", "methods_and_checks": ["Each value is from one trajectory of a neutral atom into a slab at rest, by Born–Oppenheimer dynamics in VASP in the functional that is named. It hasn't been checked against measurements. That layer's height is the one above which the slab at rest has about one such atom per 30 Å²."], "members": [{"member": "a rearranged form of amorphous SiO₂ with F", "note": "Its highest Si, which is bonded to 3 O and 1 F, lies 1.1 Å above that layer, and its highest atom of any kind 2.3 Å. Its own record lists a doubt.", "r²SCAN": -0.21}, {"member": "a rearranged form of amorphous SiO₂ with OH", "note": "Its highest Si, which is bonded to 4 O, lies 1.0 Å above that layer, and its highest atom of any kind 2.7 Å. Its own record lists a doubt.", "r²SCAN": 1.04}, {"member": "amorphous SiO₂ with 1.4 free OH per nm²", "note": "Its highest Si, which is bonded to 4 O, lies 0.7 Å above that layer, and its highest atom of any kind 1.8 Å. Its own record lists a doubt.", "r²SCAN": 0.74}, {"member": "amorphous SiO₂ with 2.1 OSiMe₃ and 2.1 OH per nm²", "note": "Its highest Si, which is bonded to 3 C and 1 O, lies 2.6 Å above that layer, and its highest atom of any kind 4.7 Å. Its own record lists a doubt.", "r²SCAN": 1.01}, {"member": "amorphous SiO₂ with 4.1 Si–CH₃ per nm²", "note": "Its highest Si, which is bonded to 1 C and 3 O, lies 0.6 Å above that layer, and its highest atom of any kind 2.8 Å. Its own record lists a doubt.", "r²SCAN": 2.87}]}, {"quantity": "the greatest kinetic energy of any of the slab's atoms, in eV", "methods_and_checks": ["Each value is from one trajectory of a neutral atom into a slab at rest, by Born–Oppenheimer dynamics in VASP in the functional that is named. It hasn't been checked against measurements."], "members": [{"member": "a rearranged form of amorphous SiO₂ with F", "note": "Its own record lists a doubt.", "r²SCAN": 14.96}, {"member": "a rearranged form of amorphous SiO₂ with OH", "note": "Its own record lists a doubt.", "r²SCAN": 6.33}, {"member": "amorphous SiO₂ with 1.4 free OH per nm²", "note": "Its own record lists a doubt.", "r²SCAN": 11.8}, {"member": "amorphous SiO₂ with 2.1 OSiMe₃ and 2.1 OH per nm²", "note": "Its own record lists a doubt.", "r²SCAN": 6.67}, {"member": "amorphous SiO₂ with 4.1 Si–CH₃ per nm²", "note": "Its own record lists a doubt.", "r²SCAN": 4.09}]}, {"quantity": "the potential energy at the step with the greatest force on the projectile, in eV", "methods_and_checks": ["Single points in VASP on structures from one r²SCAN trajectory for each member, counted from the slab at rest and the projectile far away. All the methods share those structures, and what an impact leaves is partly chance, so their agreement doesn't make a jump between members a trend. No such energy has been checked against a measurement."], "members": [{"member": "a rearranged form of amorphous SiO₂ with F", "note": "Its own record lists a doubt.", "r²SCAN": 8.56, "r²SCAN+rVV10": 8.44, "PBEsol": 8.06, "RPBE": 8.86}, {"member": "a rearranged form of amorphous SiO₂ with OH", "note": "Its own record lists a doubt.", "r²SCAN": 7.62, "r²SCAN+rVV10": 7.48, "PBEsol": 7.13, "RPBE": 8.17}, {"member": "amorphous SiO₂ with 1.4 free OH per nm²", "note": "Its own record lists a doubt.", "r²SCAN": 8.94, "r²SCAN+rVV10": 8.83, "PBEsol": 8.46, "RPBE": 9.35}, {"member": "amorphous SiO₂ with 2.1 OSiMe₃ and 2.1 OH per nm²", "note": "Its own record lists a doubt.", "r²SCAN": 6.9, "r²SCAN+rVV10": 6.74, "PBEsol": 6.5, "RPBE": 7.57, "HSE06": 6.96}, {"member": "amorphous SiO₂ with 4.1 Si–CH₃ per nm²", "note": "Its own record lists a doubt.", "r²SCAN": 10.72, "r²SCAN+rVV10": 10.51, "PBEsol": 10.06, "RPBE": 11.44}], "agreement": {"margin": 0.2, "all methods": {"on_each_member's_sign": {"agree": 5, "disagree": 0}, "on_each_pair's_order": {"agree": 10, "disagree": 0}}, "r²SCAN+rVV10 against r²SCAN": {"on_each_member's_sign": {"agree": 5, "disagree": 0}, "on_each_pair's_order": {"agree": 10, "disagree": 0}, "mean_difference": -0.148, "mean_absolute_difference_as_percent_of_the_mean_size": 1.7, "mean_absolute_difference_in_changes_between_members_as_percent_of_their_mean_size": 2.7}, "PBEsol against r²SCAN": {"on_each_member's_sign": {"agree": 5, "disagree": 0}, "on_each_pair's_order": {"agree": 10, "disagree": 0}, "mean_difference": -0.506, "mean_absolute_difference_as_percent_of_the_mean_size": 5.9, "mean_absolute_difference_in_changes_between_members_as_percent_of_their_mean_size": 6.0}, "RPBE against r²SCAN": {"on_each_member's_sign": {"agree": 5, "disagree": 0}, "on_each_pair's_order": {"agree": 10, "disagree": 0}, "mean_difference": 0.53, "mean_absolute_difference_as_percent_of_the_mean_size": 6.2, "mean_absolute_difference_in_changes_between_members_as_percent_of_their_mean_size": 12.3}}}, {"quantity": "the lasting energy of the relaxed slab and of all that left it, in eV", "methods_and_checks": ["Single points in VASP on structures from one r²SCAN trajectory for each member, counted from the slab at rest and the projectile far away. All the methods share those structures, and what an impact leaves is partly chance, so their agreement doesn't make a jump between members a trend. No such energy has been checked against a measurement. The periodic cells are small, which can change what leaves and the damage. Such cells were tested against much larger ones with Ar, on a learned potential. Where either cell lost an atom off its top, both lost as many in about 70%. The counts of broken bonds differed by 28% of their mean. Bonds are judged by distance."], "members": [{"member": "a rearranged form of amorphous SiO₂ with F", "note": "Its own record lists a doubt.", "r²SCAN": 3.64, "r²SCAN+rVV10": 3.62, "PBEsol": 3.3, "RPBE": 3.48}, {"member": "a rearranged form of amorphous SiO₂ with OH", "note": "No bond is left broken or new. Its own record lists a doubt."}, {"member": "amorphous SiO₂ with 1.4 free OH per nm²", "note": "No bond is left broken or new. Its own record lists a doubt."}, {"member": "amorphous SiO₂ with 2.1 OSiMe₃ and 2.1 OH per nm²", "note": "Its own record lists a doubt.", "r²SCAN": 3.16, "r²SCAN+rVV10": 3.04, "PBEsol": 2.91, "RPBE": 2.92}, {"member": "amorphous SiO₂ with 4.1 Si–CH₃ per nm²", "note": "No bond is left broken or new. Its own record lists a doubt."}], "agreement": {"margin": 0.3, "all methods": {"on_each_member's_sign": {"agree": 2, "disagree": 0}, "on_each_pair's_order": {"agree": 1, "disagree": 0}}, "r²SCAN+rVV10 against r²SCAN": {"on_each_member's_sign": {"agree": 2, "disagree": 0}, "on_each_pair's_order": {"agree": 1, "disagree": 0}, "mean_difference": -0.07, "mean_absolute_difference_as_percent_of_the_mean_size": 2.1, "mean_absolute_difference_in_changes_between_members_as_percent_of_their_mean_size": 20.8}, "PBEsol against r²SCAN": {"on_each_member's_sign": {"agree": 2, "disagree": 0}, "on_each_pair's_order": {"agree": 1, "disagree": 0}, "mean_difference": -0.295, "mean_absolute_difference_as_percent_of_the_mean_size": 8.7, "mean_absolute_difference_in_changes_between_members_as_percent_of_their_mean_size": 18.8}, "RPBE against r²SCAN": {"on_each_member's_sign": {"agree": 2, "disagree": 0}, "on_each_pair's_order": {"agree": 1, "disagree": 0}, "mean_difference": -0.2, "mean_absolute_difference_as_percent_of_the_mean_size": 5.9, "mean_absolute_difference_in_changes_between_members_as_percent_of_their_mean_size": 16.7}}}]}